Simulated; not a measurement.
{"formula": "Ra2PtScO6", "space_group": "Fm-3m", "property": "plasma frequency and Fermi velocity", "method": {"name": "r²SCAN", "program": "The DFT code and BoltzTraP2 26.3.1", "known_error": "In our tests on 28 metals, its plasma frequencies missed the measured ones by 13% in the median and were mostly too high, most of all in the magnets Fe and FeSn, at 1.7 and 2.6 times the measured."}, "notes": ["BoltzTraP2 interpolated the bands from 56 irreducible k-points. The sums over the Fermi surface are at 300 K, without spin–orbit coupling. The plasma frequency is Drude's, unscreened. All electrons are taken to have one mean free path λ, which isn't calculated. Correlations that make electrons heavier are left out.", "These are the figures of the magnetic order that is given, and can change much with that order.", "The remaining notes are on the crystal's structure and ground state.", "Nearly all the compounds of Ra from which the hull is built are copies of like elements' compounds, so a missing competing phase is likelier than usual.", "Without a U, r²SCAN can turn an insulating oxide or halide with moments into a metal.", "r²SCAN can give a metal moments that are too large, or that the real one lacks, and can choose the wrong order."], "caution": "The crystal's structure or ground state is in some doubt; see the notes after the results.", "structure": {"cell": {"a": 8.26}, "sites": [["Ra", "8c", 0.25, 0.25, 0.25], ["Pt", "4a", 0, 0, 0], ["Sc", "4b", 0.5, 0.5, 0.5], ["O", "24e", 0.2433, 0, 0]], "relaxed_in": "r²SCAN", "starting_structure": "a guess, made by putting other elements into another crystal's structure, with its cell estimated from like compounds, by learned potentials and a fit to DFT's volumes"}, "values": {"plasma_frequency_eV": 1.49, "rms_fermi_velocity_1e5_m_per_s": 1.58, "resistivity_times_mean_free_path_1e-16_ohm_m2": 36.7, "spin_polarisation_of_current_percent": -100}, "ground_state": {"method": "r²SCAN", "program": "dft", "energy_above_hull_meV_per_atom": 0, "magnetic_order": "ferromagnetic"}, "notes_on_the_results": {"notes": ["The mean plasma frequency is 0.02 eV for the majority spin and 1.49 eV for the minority spin, which add in squares. In these sums the two spins have 0.00 and 0.48 states per eV and atom. With one relaxation time, the current's spin polarisation is 100%, in favour of the minority spin.", "The remaining notes are on the crystal's structure and ground state.", "The Pt ions lie on a symmetry axis and, by a rough count from the net moment, may have their d level partly filled. Uniform strains that split it led to no clearly lower state, but no run started from a Jahn–Teller distortion that alternates from ion to ion. So r²SCAN could have missed a gap that needs such a distortion, or an order of the orbitals or charges.", "Spin–orbit coupling takes the ground state's largest spin moment from 0.30 to 0.16 μB."]}, "run_times": {"this_property": ["r²SCAN single point with band energies, 3 runs (10 atoms, 1,024 k-points, spin-polarised): from 11 s (bands at 56 k-points) to 40 s (bands at 320 k-points) on 16 vCPUs (Intel Xeon), summing to 66 s.", "BoltzTraP2, band interpolation and Boltzmann transport, 2 runs (10 atoms, 5 bands): 3 s (29 irreducible k-points) and 4 s (56 irreducible k-points) on 4 vCPUs (AMD EPYC).", "Together these used 18 vCPU-minutes."]}}